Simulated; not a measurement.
{"formula": "CaAg4Sb2", "space_group": "R-3m", "property": "orbital make-up of the electronic states", "method": {"name": "r²SCAN, with Löwdin's projections of the states", "program": "our DFT code", "known_error": "In our tests on 61 crystals, our DFT code and VASP agreed within 0.05 eV on a centre and 1 point on a share nine times in ten, but another choice of orbitals often changes a share by 10 to 60% of itself, and typically moves a centre by 0.1 eV, or by 0.3 for an early metal's d and 0.7 for a metal's p."}, "notes": ["Our DFT code projects the states on free atoms' orbitals, made orthogonal by Löwdin's method, and our own script averages over energy, so counts and shares are approximate.", "A shell's centre is the mean energy of the middle 80% of its filled states, over all its element's atoms, and its marks are the means around their 10% and 90% points. Its count includes its share of the bonds, so a formally empty shell has one too.", "Energies are from the Fermi level, and states are counted down to −12 eV, or −17 for Sb 5s and Sb 5p. A shell may have gaps between its marks, so its centre is a mean and needn't be a level. Weight in a distant band can pull a mark far out, and the centre too.", "Densities of states are of both spins, and are converged to about 5%, except beside narrow peaks and in dips. Those at the Fermi level are averaged over about 0.1 eV, so beside a steep edge they take in its tail.", "The rest of the states lies in shells that aren't named, such as most elements' outer s, or in no orbital, as between the atoms. Most metals' empty p shells aren't projected on, so their neighbours' counts and shares take in part of that weight.", "The empty d shell of Ca is projected on for the shares, and not for the counts.", "The d shell of Ca is wide enough to take in part of the neighbours' states, so its weight at the Fermi level can be too high.", "These states are calculated without spin–orbit coupling, which would split Sb 5p."], "structure": {"cell": {"a": 4.72, "c": 24.356}, "sites": [["Ca", "3a", 0, 0, 0], ["Ag", "6c", 0, 0, 0.1429], ["Ag", "6c", 0, 0, 0.4342], ["Sb", "6c", 0, 0, 0.2596]], "relaxed_in": "r²SCAN", "starting_structure": "a guess, made by putting other elements into another crystal's structure, and relaxing or resizing it with learned potentials"}, "values": {"filled_shells": {"Ag 4d": {"electrons_per_atom": 9.9, "centre_eV": -5.12, "lower_mark_eV": -6.1, "upper_mark_eV": -4.0}, "Sb 5s": {"electrons_per_atom": 1.8, "centre_eV": -9.81, "lower_mark_eV": -10.6, "upper_mark_eV": -4.4}, "Sb 5p": {"electrons_per_atom": 4.4, "centre_eV": -2.97, "lower_mark_eV": -6.0, "upper_mark_eV": -0.9}}, "states_at_the_fermi_level_per_eV_per_atom": 0.13, "mean_states_per_eV_per_atom_in_ranges_from_the_fermi_level": {"−1.5 to 0 eV": 0.29, "−0.3 to 0 eV": 0.11, "0 to 0.3 eV": 0.15, "0 to 1.5 eV": 0.24}, "shares_at_the_fermi_level_percent": {"Sb 5p": 36, "Ca 3d": 19, "Ag 4d": 8, "Sb 5s": 2, "the rest": 36}, "states_at_the_fermi_level_per_eV_per_atom_of_its_element": {"Ca 3d": 0.17, "Ag 4d": 0.018, "Sb 5s": 0.007, "Sb 5p": 0.17}}, "ground_state": {"method": "r²SCAN", "program": "our DFT code", "energy_above_hull_meV_per_atom": 22, "magnetic_order": "none"}, "notes_on_the_results": {"notes": ["Within 1.5 eV of the Fermi level the density of states, per eV and atom and averaged over about 0.1 eV, is highest (0.60) at the upper end of that range. Within 1.5 eV of the Fermi level it is lowest (0.10) at −0.20 eV."]}, "run_times": {"this_property": ["Our DFT code, r²SCAN single point with density of states, 2 runs (7 atoms, 9×9×9 k-mesh, 16×16×16 k-mesh for the density of states): 21 to 26 s each on 16 vCPUs.", "Of these, the runs added for the analysis of the shells (methods run: r²SCAN) used 6.9 vCPU-minutes.", "Of these, the runs added for the analysis of the Fermi level (methods run: r²SCAN) used 5.6 vCPU-minutes.", "A calculation may also rest on runs that weren't added for it."]}}